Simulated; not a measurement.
{"material": "Pm-3n W(100) on F-43m AlP(110)", "family": "metals on semiconductors and insulators", "design": {"substrate": "AlP", "film": "W Pm-3n", "fit": 1}, "method": "One abrupt interface between two stoichiometric slabs in vacuum, at 0 K, with the film strained to the substrate. Each crystal was relaxed beforehand in r²SCAN+rVV10 in VASP. The learned potential PET-MAD ranked its faces and endings, and with D3 chose the arrangement, and but for a ferromagnet set the film's thinning and inner displacements and each slab's far face, which DFT holds as they are. r²SCAN+rVV10 in our DFT code (PAW, 480 eV, dipole correction) relaxed up to 6 Å on each side of the interface, and the same atoms of each slab alone, for up to three pairs of endings. The values are those of the pair with the highest work of separation less what its two cuts cost in the potential. Band edges are those of the unstrained bulk crystals in HSE06, plus any spin–orbit shift from r²SCAN in VASP, lined up by the atoms' potentials in each slab's middle, and followed to the interface along any field there.", "check_against_measurements": {"summary": "The barriers were compared with published measurements on 249 pairs, whatever face was measured and with a pair's two barriers related by its measured gap, and were 0.45 eV off for electrons and 0.53 for holes (root mean square), with the largest misses on wide gaps. Their differences between two substrates under one metal beat predicting none, though for electrons only narrowly without the gaps of over 5 eV, but those between two metals on one substrate didn't: they were 0.44 eV off against 0.38, though 70% of those measured at 0.2 eV or more had the right sign. The works were compared with those of 62 pairs, mostly from liquid drops on ceramics or glass and then raised by 28% (the median by which the solid metals' calculated surface energies exceed their liquids' measured surface tensions), and were 0.76 J/m² too high on average, most of all on nitrides, SiC and diamond, and their differences were worse than predicting none (1.04 against 0.54 J/m²). The dipole is unchecked. Where two metals' barriers were calculated to differ by 0.65 eV or more, the measured difference was typically a third of that, so a ranking of metals is the calculation's, and may not hold in real contacts. The 25 electron barriers that were calculated at 0.6 eV or less, with 1.5 eV or more for holes, were 0.5 eV too low on average. About a fifth of the library was added after this comparison: most of its magnets, ordered alloys and semimetals, every crystal of over 24 atoms, and those with Pr, Nd or a noble gas. Eleven electron barriers with those metals, seven of them Cr's, were then 0.77 eV off, or 0.43 without Cr on BN, which was 2.2 eV too low. Three more were stopped unfinished.", "properties": {"electron barrier": {"bar": "missed, with an error in a change of substrate of 0.63 eV, against a bar of 0.40 and 1.31 for predicting no change", "least_change_taken_as_resolved": "0.65 eV"}, "hole barrier": {"bar": "missed, with an error in a change of substrate of 0.80 eV, against a bar of 0.40 and 1.71 for predicting no change", "least_change_taken_as_resolved": "0.8 eV"}}, "failed": {"a barrier's change between two metals on one substrate": "an error of 0.44 eV, against a bar of 0.40 and 0.38 for predicting no change", "work of separation": "an error in a change of 1.04 J/m², against a bar of 0.45 and 0.54 for predicting no change"}}, "known_limit": "Against measurements of liquid metals on crystals with a gap, this method's works of separation did worse than predicting no change. They are those of ideal, clean faces, and can be many times the measured ones, above all on diamond, SiC and nitrides. Where a line on other endings gives only their values, their warnings weren't printed. Such an ending may have a field, charge in its bands, next to no gap or rearranged atoms, as about half of those in a test of junctions did. Our DFT code often warns that a k-mesh, which is shifted off Γ, lacks the crystal's symmetry. For 107 bulk crystals with that warning, the HSE06 gaps were within 0.1 eV of VASP's. Its effect on the slabs is untested.", "warnings": ["Nothing tests whether the two crystals would react, or whether this interface could be grown. Other faces, endings or oxygen contents can give very different values."], "caution": "Some of these results are doubtful; see the notes after them.", "substrate": {"formula": "AlP", "space_group": "F-43m", "lattice_lengths_A": [5.464, 5.464, 5.464], "face": "(110)", "cells_in_the_ending": 1, "outer_planes_before_relaxing": "AlP, AlP at 1.9 Å", "hse06_gap_eV": 2.27, "spin_orbit_coupling_included": false, "bare_ionisation_energy_eV": 6.28, "bare_electron_affinity_eV": 4.02}, "film": {"formula": "W", "space_group": "Pm-3n", "lattice_lengths_A": [5.037, 5.037, 5.037], "face": "(100)", "cells_in_the_ending": 1, "outer_planes_before_relaxing": "W₃, W at 1.3 Å, W₃ at 2.5 Å", "bare_work_function_eV": 5.12}, "fit": "5 cells of W(100) on 6 of AlP(110), with [02-1] along [001], in 126.6 Å² and 220 atoms; the film is strained by +2.9% and −3.0% in the plane and +0.2% along its normal", "values": {"electron_barrier_eV": 0.66, "hole_barrier_eV": 1.61, "work_of_separation_J_per_m2": 3.01, "shortest_distance_across_A": 2.42, "interface_dipole_eV": 0.45}, "standard_errors": {}, "definitions": {"electron_barrier_eV": "The substrate's conduction edge less the Fermi level.", "hole_barrier_eV": "The Fermi level less the substrate's valence edge.", "work_of_separation_J_per_m2": "The energy to part the interface into two relaxed slabs, with the film still strained.", "shortest_distance_across_A": "The shortest distance between an atom of the substrate and one of the film.", "interface_dipole_eV": "How far joining raises the film's levels against the substrate's, from where a common vacuum level puts them."}, "search": ["the learned potential PET-MAD, with D3's dispersion, relaxed 32 placings of 2 pairs of endings, and has a work of separation of 3.02 J/m² for this one", "AlP ends, before relaxing and in one cell of its face, in AlP, AlP at 1.9 Å", "W ends, before relaxing and in one cell of its face, in W₃, W at 1.3 Å, W₃ at 2.5 Å"], "other_endings": ["in the same DFT with W ending in W, W₃ at 1.3 Å, W at 2.5 Å, which ranks 0.35 J/m² behind: electron barrier 0.42 eV, hole barrier 1.84 eV, dipole −0.08 eV and work of separation 2.68 J/m²"], "bonding": "shortest distance across 2.42 Å (W–P, the film's atom first); contacts within 1.17 times their covalent radii and 0.7 Å of both atoms' shortest: W–P 14.2 per nm² at 2.42–3.13 Å, W–Al 16.6 per nm² at 2.59–3.09 Å", "structure": {"cell_A": [[0.0, 10.927, 0.0], [-11.59, 0.0, 0.0], [0.0, 0.0, 44.8]], "symbols": "Al P Al P Al P Al P Al P Al P Al P Al P Al P Al P Al P Al P Al P Al P Al P Al P Al P Al P Al P Al P Al P Al P Al P Al P Al P Al P Al P Al P Al P Al P Al P Al P Al P Al P Al P Al P Al P Al P Al P Al P Al P Al P Al P Al P Al P Al P Al P Al P Al P Al P Al P Al P Al P Al P Al P Al P Al P Al P Al P Al P W W W W W W W W W W W W W W W W W W W W W W W W W W W W W W W W W W W W W W W W W W W W W W W W W W W W W W W W W W W W W W W W W W W W W W W W W W W W W W W W W W W W W W W W W W W W W W W W W W W W", "substrate_atoms": 120, "positions_from_the_learned_potential_A": [[-5.8, 2.33, 7.71], [-7.73, 1.22, 7.1], [-7.73, 0.0, 9.13], [-5.8, 4.1, 9.22], [-5.79, 2.72, 11.16], [-7.73, 1.34, 11.12], [-7.73, 0.0, 13.07], [-5.8, 4.1, 13.07], [-5.8, 2.73, 15.0], [-7.73, 1.37, 15.0], [-7.73, 0.0, 16.93], [-5.8, 4.1, 16.93], [-5.8, 2.73, 18.86], [-7.73, 1.37, 18.86], [-7.76, 0.01, 20.77], [-5.79, 4.1, 20.78], [-5.84, 2.7, 22.66], [-7.83, 1.39, 22.68], [-8.22, 0.27, 24.72], [-5.58, 4.14, 24.5], [-5.8, 7.79, 7.71], [-7.73, 6.69, 7.1], [-7.73, 5.47, 9.13], [-5.8, 9.56, 9.22], [-5.79, 8.18, 11.16], [-7.73, 6.81, 11.12], [-7.73, 5.46, 13.07], [-5.8, 9.56, 13.07], [-5.8, 8.2, 15.0], [-7.73, 6.83, 15.0], [-7.73, 5.46, 16.93], [-5.8, 9.56, 16.93], [-5.8, 8.2, 18.86], [-7.73, 6.83, 18.86], [-7.69, 5.47, 20.82], [-5.81, 9.61, 20.76], [-5.81, 8.4, 22.76], [-7.58, 6.83, 22.77], [-6.95, 6.1, 25.0], [-5.72, 9.94, 24.65], [-1.94, 2.33, 7.71], [-3.87, 1.22, 7.1], [-3.86, 0.0, 9.13], [-1.93, 4.1, 9.22], [-1.93, 2.72, 11.16], [-3.86, 1.34, 11.12], [-3.86, 0.0, 13.07], [-1.93, 4.1, 13.07], [-1.93, 2.73, 15.0], [-3.86, 1.37, 15.0], [-3.86, 0.0, 16.93], [-1.93, 4.1, 16.93], [-1.93, 2.73, 18.86], [-3.86, 1.37, 18.86], [-3.84, 10.9, 20.8], [-1.95, 4.17, 20.73], [-1.99, 2.71, 22.52], [-3.9, 1.37, 22.74], [-3.84, 1.03, 25.06], [-1.73, 4.06, 24.42], [-1.94, 7.79, 7.71], [-3.87, 6.69, 7.1], [-3.86, 5.47, 9.13], [-1.93, 9.56, 9.22], [-1.93, 8.18, 11.16], [-3.86, 6.81, 11.12], [-3.86, 5.46, 13.07], [-1.93, 9.56, 13.07], [-1.93, 8.2, 15.0], [-3.86, 6.83, 15.0], [-3.86, 5.46, 16.93], [-1.93, 9.56, 16.93], [-1.93, 8.2, 18.86], [-3.86, 6.83, 18.86], [-3.89, 5.51, 20.78], [-1.93, 9.49, 20.87], [-1.83, 8.14, 22.87], [-3.87, 7.0, 22.65], [-3.61, 5.49, 24.36], [-2.02, 8.91, 25.23], [-9.66, 2.33, 7.71], [-0.0, 1.22, 7.1], [-0.0, 0.0, 9.13], [-9.66, 4.1, 9.22], [-9.66, 2.72, 11.16], [-11.59, 1.34, 11.12], [0.0, 0.0, 13.07], [-9.66, 4.1, 13.07], [-9.66, 2.73, 15.0], [0.0, 1.37, 15.0], [0.0, 0.0, 16.93], [-9.66, 4.1, 16.93], [-9.66, 2.73, 18.86], [0.0, 1.37, 18.86], [-0.01, 10.81, 20.67], [-9.67, 4.11, 20.86], [-9.81, 2.64, 22.73], [-0.12, 1.26, 22.52], [-0.46, 0.15, 24.52], [-10.2, 3.03, 25.13], [-9.66, 7.79, 7.71], [-0.0, 6.69, 7.1], [-0.0, 5.47, 9.13], [-9.66, 9.56, 9.22], [-9.66, 8.18, 11.16], [-11.59, 6.81, 11.12], [0.0, 5.46, 13.07], [-9.66, 9.56, 13.07], [-9.66, 8.2, 15.0], [0.0, 6.83, 15.0], [0.0, 5.46, 16.93], [-9.66, 9.56, 16.93], [-9.66, 8.2, 18.86], [0.0, 6.83, 18.86], [-11.58, 5.48, 20.78], [-9.64, 9.52, 20.8], [-9.55, 8.09, 22.69], [-11.49, 6.76, 22.75], [-11.28, 5.28, 24.63], [-9.45, 9.22, 24.72], [-6.47, 5.96, 37.7], [-8.79, 4.87, 36.74], [-6.48, 3.23, 36.49], [-4.14, 4.32, 36.49], [-6.47, 5.96, 35.32], [-5.31, 3.77, 34.04], [-8.23, 3.77, 34.08], [-7.04, 1.59, 34.07], [-6.47, 5.96, 32.78], [-8.79, 4.87, 31.54], [-6.47, 3.22, 31.54], [-4.16, 4.33, 31.54], [-6.48, 5.96, 30.25], [-5.32, 3.77, 29.06], [-8.24, 3.77, 29.04], [-7.02, 1.59, 29.08], [-6.55, 5.94, 27.67], [-9.01, 4.86, 26.44], [-6.51, 3.31, 26.63], [-4.18, 4.29, 26.71], [-1.83, 8.15, 37.7], [-4.15, 7.06, 36.74], [-1.85, 5.42, 36.49], [-11.1, 6.51, 36.49], [-1.84, 8.15, 35.32], [-0.68, 5.96, 34.04], [-3.59, 5.96, 34.08], [-2.4, 3.77, 34.07], [-1.84, 8.14, 32.78], [-4.16, 7.05, 31.54], [-1.83, 5.4, 31.54], [-11.12, 6.51, 31.54], [-1.85, 8.15, 30.25], [-0.72, 5.94, 29.09], [-3.6, 5.95, 29.04], [-2.4, 3.77, 29.03], [-1.85, 8.12, 27.62], [-4.19, 7.01, 26.55], [-1.84, 5.39, 26.59], [-11.15, 6.58, 26.86], [-4.15, 1.59, 37.7], [-6.47, 0.5, 36.74], [-4.16, 9.79, 36.49], [-1.83, 10.88, 36.49], [-4.16, 1.59, 35.32], [-3.0, 10.33, 34.04], [-5.91, 10.33, 34.08], [-4.72, 8.14, 34.07], [-4.15, 1.59, 32.78], [-6.47, 0.5, 31.54], [-4.15, 9.77, 31.54], [-1.84, 10.89, 31.54], [-4.15, 1.59, 30.25], [-3.01, 10.33, 29.06], [-5.9, 10.32, 29.01], [-4.73, 8.14, 29.03], [-4.13, 1.63, 27.65], [-6.36, 0.55, 26.52], [-4.13, 9.71, 26.59], [-1.87, 0.01, 26.71], [-11.11, 3.77, 37.7], [-1.84, 2.69, 36.74], [-11.12, 1.05, 36.49], [-8.78, 2.14, 36.49], [-11.11, 3.77, 35.32], [-9.95, 1.59, 34.04], [-1.28, 1.59, 34.08], [-0.08, 10.33, 34.07], [-11.11, 3.77, 32.78], [-1.84, 2.68, 31.54], [-11.11, 1.03, 31.54], [-8.8, 2.14, 31.54], [-11.11, 3.77, 30.24], [-9.95, 1.58, 29.08], [-1.28, 1.58, 29.08], [-0.1, 10.33, 29.04], [-11.15, 3.77, 27.64], [-1.81, 2.66, 26.44], [-11.06, 1.11, 26.72], [-8.67, 2.09, 26.75], [-8.79, 10.33, 37.7], [-11.11, 9.24, 36.74], [-8.8, 7.6, 36.49], [-6.46, 8.69, 36.49], [-8.79, 10.33, 35.32], [-7.63, 8.14, 34.04], [-10.55, 8.14, 34.08], [-9.36, 5.96, 34.07], [-8.79, 10.33, 32.78], [-11.11, 9.24, 31.54], [-8.79, 7.59, 31.54], [-6.48, 8.7, 31.54], [-8.78, 10.33, 30.2], [-7.65, 8.14, 29.03], [-10.55, 8.16, 29.06], [-9.36, 5.96, 29.06], [-8.77, 10.31, 27.6], [-11.2, 9.28, 26.43], [-8.85, 7.62, 26.59], [-6.49, 8.62, 26.6]], "relaxed_positions_A": [[-5.8, 2.33, 7.71], [-7.73, 1.22, 7.1], [-7.73, 0.0, 9.13], [-5.8, 4.1, 9.22], [-5.79, 2.72, 11.16], [-7.73, 1.34, 11.12], [-7.73, 0.0, 13.07], [-5.8, 4.1, 13.07], [-5.8, 2.73, 15.0], [-7.73, 1.37, 15.0], [-7.73, 0.0, 16.93], [-5.8, 4.1, 16.93], [-5.8, 2.73, 18.86], [-7.73, 1.37, 18.86], [-7.75, -0.0, 20.77], [-5.79, 4.1, 20.78], [-5.86, 2.72, 22.69], [-7.81, 1.36, 22.68], [-8.18, 0.23, 24.72], [-5.61, 4.17, 24.54], [-5.8, 7.79, 7.71], [-7.73, 6.69, 7.1], [-7.73, 5.47, 9.13], [-5.8, 9.56, 9.22], [-5.79, 8.18, 11.16], [-7.73, 6.81, 11.12], [-7.73, 5.46, 13.07], [-5.8, 9.56, 13.07], [-5.8, 8.2, 15.0], [-7.73, 6.83, 15.0], [-7.73, 5.46, 16.93], [-5.8, 9.56, 16.93], [-5.8, 8.2, 18.86], [-7.73, 6.83, 18.86], [-7.69, 5.47, 20.82], [-5.79, 9.61, 20.77], [-5.78, 8.39, 22.77], [-7.56, 6.84, 22.74], [-6.99, 6.11, 24.98], [-5.77, 9.93, 24.69], [-1.94, 2.33, 7.71], [-3.87, 1.22, 7.1], [-3.86, 0.0, 9.13], [-1.93, 4.1, 9.22], [-1.93, 2.72, 11.16], [-3.86, 1.34, 11.12], [-3.86, 0.0, 13.07], [-1.93, 4.1, 13.07], [-1.93, 2.73, 15.0], [-3.86, 1.37, 15.0], [-3.86, 0.0, 16.93], [-1.93, 4.1, 16.93], [-1.93, 2.73, 18.86], [-3.86, 1.37, 18.86], [-3.84, 10.92, 20.83], [-1.94, 4.17, 20.72], [-1.98, 2.73, 22.55], [-3.91, 1.41, 22.76], [-3.87, 1.09, 25.1], [-1.69, 4.12, 24.42], [-1.94, 7.79, 7.71], [-3.87, 6.69, 7.1], [-3.86, 5.47, 9.13], [-1.93, 9.56, 9.22], [-1.93, 8.18, 11.16], [-3.86, 6.81, 11.12], [-3.86, 5.46, 13.07], [-1.93, 9.56, 13.07], [-1.93, 8.2, 15.0], [-3.86, 6.83, 15.0], [-3.86, 5.46, 16.93], [-1.93, 9.56, 16.93], [-1.93, 8.2, 18.86], [-3.86, 6.83, 18.86], [-3.89, 5.51, 20.79], [-1.94, 9.48, 20.88], [-1.82, 8.14, 22.9], [-3.85, 6.99, 22.65], [-3.63, 5.49, 24.4], [-2.04, 8.95, 25.24], [-9.66, 2.33, 7.71], [-0.0, 1.22, 7.1], [-0.0, 0.0, 9.13], [-9.66, 4.1, 9.22], [-9.66, 2.72, 11.16], [-11.59, 1.34, 11.12], [0.0, 0.0, 13.07], [-9.66, 4.1, 13.07], [-9.66, 2.73, 15.0], [0.0, 1.37, 15.0], [0.0, 0.0, 16.93], [-9.66, 4.1, 16.93], [-9.66, 2.73, 18.86], [0.0, 1.37, 18.86], [-0.02, 10.8, 20.68], [-9.66, 4.1, 20.85], [-9.78, 2.61, 22.72], [-0.13, 1.27, 22.52], [-0.5, 0.21, 24.54], [-10.13, 3.07, 25.07], [-9.66, 7.79, 7.71], [-0.0, 6.69, 7.1], [-0.0, 5.47, 9.13], [-9.66, 9.56, 9.22], [-9.66, 8.18, 11.16], [-11.59, 6.81, 11.12], [0.0, 5.46, 13.07], [-9.66, 9.56, 13.07], [-9.66, 8.2, 15.0], [0.0, 6.83, 15.0], [0.0, 5.46, 16.93], [-9.66, 9.56, 16.93], [-9.66, 8.2, 18.86], [0.0, 6.83, 18.86], [-11.57, 5.48, 20.8], [-9.64, 9.52, 20.81], [-9.55, 8.08, 22.7], [-11.48, 6.74, 22.78], [-11.22, 5.28, 24.68], [-9.4, 9.17, 24.77], [-6.48, 5.95, 37.74], [-8.8, 4.86, 36.79], [-6.49, 3.22, 36.54], [-4.16, 4.32, 36.53], [-6.49, 5.95, 35.36], [-5.33, 3.77, 34.09], [-8.24, 3.77, 34.12], [-7.05, 1.58, 34.12], [-6.48, 5.95, 32.82], [-8.8, 4.86, 31.59], [-6.48, 3.21, 31.59], [-4.17, 4.32, 31.59], [-6.5, 5.96, 30.27], [-5.34, 3.77, 29.11], [-8.24, 3.76, 29.1], [-7.05, 1.57, 29.12], [-6.53, 5.93, 27.7], [-8.98, 4.85, 26.51], [-6.51, 3.29, 26.68], [-4.19, 4.27, 26.78], [-1.85, 8.14, 37.74], [-4.16, 7.05, 36.79], [-1.86, 5.41, 36.54], [-11.11, 6.5, 36.53], [-1.85, 8.14, 35.36], [-0.69, 5.95, 34.09], [-3.6, 5.95, 34.12], [-2.41, 3.77, 34.12], [-1.85, 8.14, 32.82], [-4.17, 7.05, 31.59], [-1.85, 5.4, 31.59], [-11.13, 6.51, 31.59], [-1.86, 8.14, 30.28], [-0.72, 5.94, 29.13], [-3.6, 5.95, 29.09], [-2.42, 3.76, 29.07], [-1.86, 8.12, 27.62], [-4.19, 6.98, 26.61], [-1.83, 5.39, 26.63], [-11.13, 6.59, 26.91], [-4.16, 1.58, 37.74], [-6.48, 0.49, 36.79], [-4.18, 9.78, 36.54], [-1.84, 10.87, 36.53], [-4.17, 1.58, 35.36], [-3.01, 10.32, 34.09], [-5.92, 10.32, 34.12], [-4.73, 8.14, 34.12], [-4.17, 1.58, 32.82], [-6.49, 0.49, 31.59], [-4.16, 9.77, 31.59], [-1.86, 10.88, 31.59], [-4.17, 1.58, 30.28], [-3.02, 10.31, 29.08], [-5.9, 10.32, 29.05], [-4.76, 8.12, 29.07], [-4.15, 1.61, 27.7], [-6.38, 0.54, 26.59], [-4.16, 9.71, 26.61], [-1.91, 0.03, 26.7], [-11.12, 3.77, 37.74], [-1.85, 2.68, 36.79], [-11.13, 1.04, 36.54], [-8.79, 2.13, 36.53], [-11.12, 3.77, 35.36], [-9.96, 1.58, 34.09], [-1.29, 1.58, 34.12], [-0.09, 10.32, 34.12], [-11.12, 3.77, 32.82], [-1.85, 2.68, 31.59], [-11.12, 1.03, 31.59], [-8.81, 2.14, 31.59], [-11.12, 3.76, 30.28], [-9.95, 1.57, 29.1], [-1.28, 1.58, 29.09], [-0.14, 10.31, 29.07], [-11.17, 3.75, 27.69], [-1.8, 2.68, 26.46], [-11.04, 1.09, 26.75], [-8.68, 2.09, 26.74], [-8.8, 10.33, 37.74], [-11.12, 9.24, 36.79], [-8.81, 7.6, 36.54], [-6.47, 8.69, 36.53], [-8.8, 10.32, 35.36], [-7.64, 8.14, 34.09], [-10.56, 8.14, 34.12], [-9.37, 5.95, 34.12], [-8.8, 10.32, 32.82], [-11.12, 9.23, 31.59], [-8.8, 7.58, 31.59], [-6.49, 8.69, 31.59], [-8.8, 10.32, 30.25], [-7.66, 8.14, 29.06], [-10.56, 8.16, 29.1], [-9.38, 5.95, 29.11], [-8.8, 10.31, 27.63], [-11.17, 9.29, 26.47], [-8.82, 7.58, 26.62], [-6.48, 8.59, 26.64]], "largest_force_eV_per_A": 0.071}, "notes_on_the_results": {"warnings": ["The interface has rearranged, moving an atom of P in AlP by 1.2 Å. The work includes that, and another search could end elsewhere."]}, "run_times": ["structure search with the learned potential PET-MAD and D3 (220 atoms): 448 s on 16 vCPUs (Intel Xeon).", "r²SCAN+rVV10 potentials and edges of a bulk crystal in our DFT code (2 atoms): 12 s on 16 vCPUs (AMD EPYC).", "HSE06 band edges of a bulk crystal in our DFT code (2 atoms): 4 s on 16 vCPUs (AMD EPYC).", "r²SCAN+rVV10 relaxation of a slab in our DFT code, 5 runs (100 to 220 atoms): 85 to 1,274 s each on 16 vCPUs (AMD EPYC, Intel Xeon).", "r²SCAN+rVV10 single point of a slab in our DFT code, 2 runs (220 atoms): 330 to 450 s each on 60 vCPUs (AMD EPYC).", "r²SCAN+rVV10 single point of a slab in our DFT code, 3 runs (100 to 120 atoms): 76 to 180 s each on 16 vCPUs (AMD EPYC)."]}